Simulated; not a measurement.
{"formula": "Mg2PdZn", "space_group": "Cmcm", "property": "plasma frequency and Fermi velocity", "method": {"name": "r²SCAN", "program": "The DFT code and BoltzTraP2 26.3.1", "known_error": "In our tests on 28 metals, its plasma frequencies missed the measured ones by 13% in the median and were mostly too high, most of all in the magnets Fe and FeSn, at 1.7 and 2.6 times the measured."}, "notes": ["BoltzTraP2 interpolated the bands from 1694 irreducible k-points. The sums over the Fermi surface are at 300 K, without spin–orbit coupling. The plasma frequency is Drude's, unscreened. All electrons are taken to have one mean free path λ, which isn't calculated. Correlations that make electrons heavier are left out."], "caution": "The crystal's structure or ground state is in some doubt; see the notes after the results.", "values": {"plasma_frequency_eV": 5.97, "rms_fermi_velocity_1e5_m_per_s": 8.2, "resistivity_times_mean_free_path_1e-16_ohm_m2": 12.0, "lowest_plasma_frequency_eV": 5.66, "highest_plasma_frequency_eV": 6.17, "resistivity_times_mean_free_path_along_best_axis_1e-16_ohm_m2": 11.2, "resistivity_times_mean_free_path_along_worst_axis_1e-16_ohm_m2": 13.3}, "structure": {"cell": {"a": 8.066, "b": 6.798, "c": 4.97}, "sites": [["Mg", "8g", 0.1848, 0.3469, 0.25], ["Pd", "4c", 0, 0.6708, 0.25], ["Zn", "4a", 0, 0, 0]], "relaxed_in": "r²SCAN", "starting_structure": "a guess, made by putting other elements into another crystal's structure, and relaxing or resizing it with learned potentials"}, "ground_state": {"method": "r²SCAN", "program": "dft", "energy_above_hull_meV_per_atom": 0, "magnetic_order": "none"}, "notes_on_the_results": {"notes": ["The plasma frequency is 6.17 eV along c, 6.07 along b and 5.66 along a, with a root mean square of 5.97. On their own k-mesh, these sums have 0.35 states per eV and atom at the Fermi level.", "The resistivity times λ is 11.2 × 10⁻¹⁶ Ω m² along c, 11.8 along b and 13.3 along a, with a harmonic mean of 12.0.", "The remaining notes are on the crystal's structure and ground state.", "Learned potentials relaxed some other structures of this formula and put them higher, and DFT didn't calculate them, so one may still be lower."]}, "run_times": {"this_property": ["r²SCAN single point with band energies (8 atoms, 336 k-points, bands at 106 k-points): 18 s on 4 vCPUs (AMD EPYC).", "r²SCAN single point with band energies, 6 runs (8 atoms, 336 k-points): from 10 s (bands at 275 k-points) to 25 s (bands at 1,694 k-points) on 16 vCPUs (AMD EPYC), summing to 93 s.", "BoltzTraP2, band interpolation and Boltzmann transport, 4 runs (8 atoms, 5 bands): from 12 s (106 irreducible k-points) to 23 s (1,694 irreducible k-points) on 4 vCPUs (Intel Xeon), summing to 61 s.", "Together these used 30 vCPU-minutes."]}}